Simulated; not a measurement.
{"formula": "RhPt3Sn4", "space_group": "P2/m", "property": "orbital make-up of the electronic states", "method": {"name": "r²SCAN, with Löwdin's projections of the states", "program": "our DFT code", "known_error": "In our tests on 61 crystals, our DFT code and VASP agreed within 0.05 eV on a centre and 1 point on a share nine times in ten, but another choice of orbitals often changes a share by 10 to 60% of itself, and typically moves a centre by 0.1 eV, or by 0.3 for an early metal's d and 0.7 for a metal's p."}, "notes": ["Our DFT code projects the states on free atoms' orbitals, made orthogonal by Löwdin's method, and our own script averages over energy, so counts and shares are approximate.", "A shell's centre is the mean energy of the middle 80% of its filled states, over all its element's atoms, and its marks are the means around their 10% and 90% points. Its count includes its share of the bonds, so a formally empty shell has one too.", "Energies are from the Fermi level, and states are counted down to −12 eV, or −17 for Sn 5s and Sn 5p. A shell may have gaps between its marks, so its centre is a mean and needn't be a level. Weight in a distant band can pull a mark far out, and the centre too.", "Densities of states are of both spins, and are converged to about 5%, except beside narrow peaks and in dips. Those at the Fermi level are averaged over about 0.1 eV, so beside a steep edge they take in its tail.", "The rest of the states lies in shells that aren't named, such as most elements' outer s, or in no orbital, as between the atoms. Most metals' empty p shells aren't projected on, so their neighbours' counts and shares take in part of that weight.", "These states are calculated without spin–orbit coupling, which would split Pt 5d and Sn 5p."], "values": {"filled_shells": {"Rh 4d": {"electrons_per_atom": 8.5, "centre_eV": -2.55, "lower_mark_eV": -4.9, "upper_mark_eV": -1.2}, "Pt 5d": {"electrons_per_atom": 9.0, "centre_eV": -3.78, "lower_mark_eV": -5.8, "upper_mark_eV": -2.0}, "Sn 5s": {"electrons_per_atom": 1.5, "centre_eV": -7.71, "lower_mark_eV": -9.9, "upper_mark_eV": -2.3}, "Sn 5p": {"electrons_per_atom": 2.5, "centre_eV": -3.72, "lower_mark_eV": -7.1, "upper_mark_eV": -0.7}}, "states_at_the_fermi_level_per_eV_per_atom": 0.39, "mean_states_per_eV_per_atom_in_ranges_from_the_fermi_level": {"−1.5 to 0 eV": 0.45, "−0.3 to 0 eV": 0.38, "0 to 0.3 eV": 0.37, "0 to 1.5 eV": 0.37}, "shares_at_the_fermi_level_percent": {"Sn 5p": 49, "Pt 5d": 22, "Rh 4d": 14, "Sn 5s": 8, "the rest": 7}, "states_at_the_fermi_level_per_eV_per_atom_of_its_element": {"Rh 4d": 0.43, "Pt 5d": 0.23, "Sn 5s": 0.062, "Sn 5p": 0.39}}, "structure": {"cell": {"a": 5.521, "b": 4.09, "c": 7.078, "beta": 90.06}, "sites": [["Rh", "1a", 0, 0, 0], ["Pt", "1d", 0.5, 0, 0], ["Pt", "1f", 0, 0.5, 0.5], ["Pt", "1h", 0.5, 0.5, 0.5], ["Sn", "2m", 0.2482, 0, 0.3287], ["Sn", "2n", 0.2435, 0.5, 0.8392]], "relaxed_in": "r²SCAN", "starting_structure": "a guess, made by putting other elements into another crystal's structure, and relaxing or resizing it with learned potentials"}, "ground_state": {"method": "r²SCAN", "program": "our DFT code", "energy_above_hull_meV_per_atom": 0, "magnetic_order": "none"}, "notes_on_the_results": {"notes": ["Within 1.5 eV of the Fermi level the density of states, per eV and atom and averaged over about 0.1 eV, is highest (0.96) at the lower end of that range. Within 1.5 eV of the Fermi level it is lowest (0.26) at the upper end of that range."]}, "run_times": {"this_property": ["Our DFT code, r²SCAN single point with density of states (8 atoms, 315 k-points, 1,920-point k-mesh for the density of states): 45 s on 16 vCPUs (AMD EPYC)."]}}